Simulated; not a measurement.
{"property": "migration barrier, by several methods", "host": "GaP", "host_structure": "zinc-blende", "defect": "interstitial Pd", "charge": 0, "unpaired_electrons": 0, "definition": "The highest point of the lowest path that was found on which the guest can travel without end in at least one direction, counted from the defect's lowest form (a form is a relaxed local minimum), at a fixed charge and spin. As for diffusion in equilibrium, the path needn't pass through that form, though a guest that starts there has to get out of it first. The guest may take a host atom's site while that atom stays beside it (within 3.3 Å for the lowest form, unless the path has a lower one, and about 4.7 Å on the way, or 0.3 Å more in the larger cell). It leaves out the energy to form the defect, and any trapping at others. That path is r²SCAN's, for travel in all three dimensions. A rough first look in r²SCAN tried the charges +2, +1 and 0, and set aside +2, for which it had no lowest form that held its carriers. This one was taken as the lowest of the rest over part of the gap. It needn't be the stable one at a given Fermi level.", "in_every_method": "The structures are r²SCAN's, in fixed supercells on the host's r²SCAN lattice, and the other methods' values are at those. A method shares the doubts of those that it builds on. There is no zero-point, thermal or spin–orbit term, and the two functionals have no added dispersion term. The values are for supercells with no spin polarisation, and a state with opposite moments on two parts of the defect can be lower.", "check_against_measurements": "The measured barriers were of guests and vacancies, mostly in silicon, all under 2.1 eV, and none of a halogen. RPA+ and CCSD(T) came no nearer than r²SCAN. The search can miss a lower form or path, which no later method would mend, and a measured barrier can include trapping or be along a harder direction.", "methods": [{"method": "r²SCAN", "program": "dft", "how": "Plane-wave PAW DFT, on the host's r²SCAN lattice, with the supercell fixed and all atoms free. Forms were relaxed from many starts and joined by climbing-image elastic bands, in r²SCAN at 420 eV, in 64 sites with 2×2×2 k-points. The search then went on from its low forms and hops in 216 sites with one mean-value k-point. In all it took 37 relaxations and 8 bands in r²SCAN. r²SCAN's barrier is from single points on the deciding structures, at 520 eV with 2×2×2 k-points. Those runs were made earlier, and aren't among the times below.", "known_error": "It missed 20 measured barriers in covalent semiconductors by 0.11 eV on average (at worst 0.75 too low).", "barrier_eV": 0.4}, {"method": "HSE06", "program": "dft", "how": "r²SCAN's value, plus the change from r²SCAN to HSE06 in self-consistent single points, in 64 sites at 520 eV with 2×2×2 k-points.", "known_error": "It missed 20 measured barriers in covalent semiconductors by 0.14 eV on average (at worst 0.76 too low).", "barrier_eV": 0.41}, {"method": "RPA+ on r²SCAN's orbitals", "program": "dft", "how": "r²SCAN's value, plus the change from r²SCAN to exact exchange with random-phase correlation and a local short-range correction, evaluated once on r²SCAN's orbitals. That is for the whole cell of 64 sites at 500 eV, without the cores' correlation, at the one k-point (½, ½, 0).", "known_error": "It missed 19 measured barriers in covalent semiconductors by 0.11 eV on average (at worst 0.78 too low). Another k-point moved its change by up to 0.24 eV in a test with a small gap, and by 0.03 or less in four others.", "barrier_eV": 0.38, "each_run_with_its_scf": ["15.0 minutes on 32 vCPUs, with 18 GiB", "16.1 minutes on 32 vCPUs, with 19 GiB"]}, {"method": "RPA+ on HSE06's orbitals", "program": "dft", "how": "HSE06's value, plus the change from HSE06 to exact exchange with random-phase correlation and a local short-range correction, evaluated once on HSE06's orbitals. That is for the whole cell of 64 sites at 500 eV, without the cores' correlation, at the one k-point (½, ½, 0).", "known_error": "It missed 20 measured barriers in covalent semiconductors by 0.11 eV on average (at worst 0.77 too low). Other k-points moved its change by up to 0.05 eV in five hops in Si and Ge.", "barrier_eV": 0.38, "each_run_with_its_scf": ["19.5 minutes on 32 vCPUs, with 24 GiB", "18.6 minutes on 32 vCPUs, with 24 GiB"]}, {"method": "CCSD(T) embedded in RPA+", "program": "dft", "how": "The value in RPA+ on HSE06's orbitals, plus the change when coupled cluster with singles, doubles and perturbative triples replaces it for 90 electrons on and around 1 Pd, 4 Ga and 4 P, in the same cell and at the same k-point. It keeps about 8 to 11 virtual natural orbitals for each occupied one, with an MP2 correction for more. The rest of the crystal stays in RPA+.", "known_error": "It missed 20 measured barriers in covalent semiconductors by 0.11 eV on average (at worst 0.73 too low). A larger region or more virtual orbitals moved it by up to 0.03 eV in five simple closed-shell hops.", "doubts": ["Some of these results are doubtful; see the notes after them."], "barrier_eV": 0.58, "each_run_with_its_scf_and_rpa": ["115.8 minutes on 60 vCPUs, with 62 GiB", "132.0 minutes on 60 vCPUs, with 63 GiB"], "notes_on_the_results": {"doubts": ["The region's orbitals weren't clearly set apart from the rest in both structures, so the two regions may not be alike."]}}], "warnings_in_those_runs": {"correlation_precision": "With these settings, the correlated method runs partly below double precision."}, "structures": {"about": "r²SCAN's places in the smaller cell, in Å, of the atoms near the change, at the minimum and then at the saddle, where like atoms are paired by nearness. The saddle needn't lie beside the minimum, so the arrows needn't show a single hop, and an atom's periodic image may be nearer to the guest than the place that is shown. A star marks CCSD(T)'s region.", "unit_cell_ang": [[5.451, 0.0, 0.0], [0.0, 5.451, 0.0], [0.0, 0.0, 5.451]], "supercell_ang": [[0.0, 0.0, 10.902], [10.902, 0.0, 0.0], [0.0, 10.902, 0.0]], "atoms": ["Pd* 0.00 0.00 0.00 → -1.11 1.35 1.35", "Ga* 0.00 -0.01 2.74 → 0.09 -0.13 2.84", "Ga* 0.00 2.74 -0.01 → 0.10 2.84 -0.13", "P* 1.43 1.41 1.42 → 1.40 1.35 1.35", "P* -1.43 1.41 -1.44 → -1.36 1.38 -1.41", "P* -1.42 -1.44 1.41 → -1.36 -1.41 1.38", "P* 1.42 -1.43 -1.43 → 1.35 -1.37 -1.37", "Ga* -2.76 -0.01 -0.01 → -2.77 -0.03 -0.03", "Ga* -2.73 2.72 2.72 → -2.77 2.74 2.74", "Ga 2.75 -0.01 -0.01 → 2.73 -0.01 -0.01", "Ga 0.00 -0.01 -2.76 → 0.00 -0.01 -2.74", "Ga 0.00 -2.77 -0.01 → -0.01 -2.74 -0.01", "P -1.37 4.08 1.36 → -1.36 4.11 1.33", "P -1.37 1.36 4.08 → -1.36 1.33 4.12", "P -4.09 1.36 1.36 → -4.14 1.35 1.35"]}, "run_times": ["r²SCAN single point, in the DFT code, 2 runs (65 atoms): 22 to 28 s each on 16 vCPUs (AMD EPYC).", "HSE06 single point, in the DFT code, 2 runs (65 atoms): 95 to 135 s each on 16 vCPUs (AMD EPYC).", "RPA+ single point on r²SCAN's orbitals, in the DFT code, 2 runs (65 atoms): 901 to 969 s each on 32 vCPUs (AMD EPYC).", "RPA+ single point on HSE06's orbitals, in the DFT code, 2 runs (65 atoms): 1,120 to 1,173 s each on 32 vCPUs (AMD EPYC).", "CCSD(T) within RPA+ single point on HSE06's orbitals, in the DFT code, 2 runs (65 atoms): 6,950 to 7,923 s each on 60 vCPUs (Intel Xeon)."]}